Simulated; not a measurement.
{"series": "The ideal strength of rock-salt TiN in tension along [1 1 1], by pressure", "what_changes": "the hydrostatic pressure", "about": "These values are gathered from the members' own records, and the series may have further members that aren't given here. A pair of members is compared in the methods that have both. The methods disagree on it if two put it in opposite orders, each by more than any stated margin, and it's otherwise too close to tell if one is within that margin. Signs are counted likewise. A percentage is null where the mean size is within the margin. Agreement between methods doesn't show that they're right.", "quantities": [{"quantity": "the peak stress, in GPa", "methods_and_checks": [{"for": ["-2 GPa", "4 GPa", "8 GPa"], "about": "The ideal strength is the first peak of the true stress against the engineering strain, along a path that keeps the cell's periodicity and the symmetry that the load leaves. It is an upper bound for a crystal with no defects, and real ones usually fail far below it. Each functional followed its own path in VASP 6.6.1 (a patched build). Values of this sort haven't been checked against measurements."}, {"for": ["0 GPa"], "about": "The ideal strength is the first peak of the true stress against the engineering strain, along a path that keeps the cell's periodicity and the symmetry that the load leaves. It is an upper bound for a crystal with no defects, and real ones usually fail far below it. Each functional followed its own path in VASP 6.6.1 (a patched build). On the cases calculated so far, the main method missed its check against published measurements, most of them taken from abstracts or at second hand: the limit in tension should be at least the strength of the best whiskers, nanowires and sheets, and was 2.4 times that at the median of 31 axes. But it was over 10% below in 5, mostly fcc metals along [1 1 0], whose measurements are themselves doubtful. Over all, the order was right in 84% of the pairs whose measurements differ by over 30%."}], "members": [{"member": "-2 GPa", "note": "In r²SCAN the path becomes unstable at about 14.2% strain and 57.1 GPa, which is 52% of its highest stress, by a soft phonon at q = (0, 0.5, -0.5). Beyond that the crystal would leave this path. It may fail there, or turn into a less symmetric form that carries more, which wasn't followed.", "r2SCAN": 109.3, "PBEsol": 106.9, "RPBE": 93.7}, {"member": "0 GPa", "note": "In r²SCAN the path becomes unstable at about 14.9% strain and 60.6 GPa, which is 54% of its highest stress, by a soft phonon at q = (0, 0.5, -0.5). Beyond that the crystal would leave this path. It may fail there, or turn into a less symmetric form that carries more, which wasn't followed.", "r2SCAN": 112.3, "PBEsol": 109.6, "RPBE": 96.6}, {"member": "4 GPa", "note": "In r²SCAN the path becomes unstable at about 16.3% strain and 67.1 GPa, which is 57% of its highest stress, by a soft phonon at q = (0, 0.5, -0.5). Beyond that the crystal would leave this path. It may fail there, or turn into a less symmetric form that carries more, which wasn't followed.", "r2SCAN": 117.9, "PBEsol": 114.7, "RPBE": 102.3}, {"member": "8 GPa", "note": "In r²SCAN the path becomes unstable at about 17.4% strain and 73.4 GPa, which is 60% of its highest stress, by a soft phonon at q = (0, 0.5, -0.5). Beyond that the crystal would leave this path. It may fail there, or turn into a less symmetric form that carries more, which wasn't followed.", "r2SCAN": 123.1, "PBEsol": 119.3, "RPBE": 107.5}], "agreement": {"margin": 0.2, "all methods": {"on_each_member's_sign": {"agree": 4, "disagree": 0}, "on_each_pair's_order": {"agree": 6, "disagree": 0}}, "PBEsol against r2SCAN": {"on_each_member's_sign": {"agree": 4, "disagree": 0}, "on_each_pair's_order": {"agree": 6, "disagree": 0}, "mean_difference": -3.02, "mean_absolute_difference_as_percent_of_the_mean_size": 2.6, "mean_absolute_difference_in_changes_between_members_as_percent_of_their_mean_size": 10.0}, "RPBE against r2SCAN": {"on_each_member's_sign": {"agree": 4, "disagree": 0}, "on_each_pair's_order": {"agree": 6, "disagree": 0}, "mean_difference": -15.6, "mean_absolute_difference_as_percent_of_the_mean_size": 13.5, "mean_absolute_difference_in_changes_between_members_as_percent_of_their_mean_size": 0.6}}}, {"quantity": "the strain at the peak, in per cent", "methods_and_checks": [{"for": ["-2 GPa", "4 GPa", "8 GPa"], "about": "The ideal strength is the first peak of the true stress against the engineering strain, along a path that keeps the cell's periodicity and the symmetry that the load leaves. It is an upper bound for a crystal with no defects, and real ones usually fail far below it. Each functional followed its own path in VASP 6.6.1 (a patched build). Values of this sort haven't been checked against measurements."}, {"for": ["0 GPa"], "about": "The ideal strength is the first peak of the true stress against the engineering strain, along a path that keeps the cell's periodicity and the symmetry that the load leaves. It is an upper bound for a crystal with no defects, and real ones usually fail far below it. Each functional followed its own path in VASP 6.6.1 (a patched build). On the cases calculated so far, the main method missed its check against published measurements, most of them taken from abstracts or at second hand: the limit in tension should be at least the strength of the best whiskers, nanowires and sheets, and was 2.4 times that at the median of 31 axes. But it was over 10% below in 5, mostly fcc metals along [1 1 0], whose measurements are themselves doubtful. Over all, the order was right in 84% of the pairs whose measurements differ by over 30%."}], "members": [{"member": "-2 GPa", "note": "In r²SCAN the path becomes unstable at about 14.2% strain and 57.1 GPa, which is 52% of its highest stress, by a soft phonon at q = (0, 0.5, -0.5). Beyond that the crystal would leave this path. It may fail there, or turn into a less symmetric form that carries more, which wasn't followed.", "r2SCAN": 42.5, "PBEsol": 42.5, "RPBE": 42.5}, {"member": "0 GPa", "note": "In r²SCAN the path becomes unstable at about 14.9% strain and 60.6 GPa, which is 54% of its highest stress, by a soft phonon at q = (0, 0.5, -0.5). Beyond that the crystal would leave this path. It may fail there, or turn into a less symmetric form that carries more, which wasn't followed.", "r2SCAN": 42.5, "PBEsol": 42.5, "RPBE": 42.5}, {"member": "4 GPa", "note": "In r²SCAN the path becomes unstable at about 16.3% strain and 67.1 GPa, which is 57% of its highest stress, by a soft phonon at q = (0, 0.5, -0.5). Beyond that the crystal would leave this path. It may fail there, or turn into a less symmetric form that carries more, which wasn't followed.", "r2SCAN": 42.5, "PBEsol": 42.5, "RPBE": 42.5}, {"member": "8 GPa", "note": "In r²SCAN the path becomes unstable at about 17.4% strain and 73.4 GPa, which is 60% of its highest stress, by a soft phonon at q = (0, 0.5, -0.5). Beyond that the crystal would leave this path. It may fail there, or turn into a less symmetric form that carries more, which wasn't followed.", "r2SCAN": 42.5, "PBEsol": 42.5, "RPBE": 42.5}], "agreement": {"margin": 2.0, "all methods": {"on_each_member's_sign": {"agree": 4, "disagree": 0}, "on_each_pair's_order": {"agree": 0, "disagree": 0, "too_close_to_tell": 6}}, "PBEsol against r2SCAN": {"on_each_member's_sign": {"agree": 4, "disagree": 0}, "on_each_pair's_order": {"agree": 0, "disagree": 0, "too_close_to_tell": 6}, "mean_difference": 0.0, "mean_absolute_difference_as_percent_of_the_mean_size": 0.0, "mean_absolute_difference_in_changes_between_members_as_percent_of_their_mean_size": null}, "RPBE against r2SCAN": {"on_each_member's_sign": {"agree": 4, "disagree": 0}, "on_each_pair's_order": {"agree": 0, "disagree": 0, "too_close_to_tell": 6}, "mean_difference": 0.0, "mean_absolute_difference_as_percent_of_the_mean_size": 0.0, "mean_absolute_difference_in_changes_between_members_as_percent_of_their_mean_size": null}}}]}